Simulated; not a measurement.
{"material": "P-3m1 AgScSe₂(0001) on P-3m1 Pd₃P₂S₈(0001)", "family": "junctions of semiconductors and insulators", "design": {"substrate": "Pd3P2S8", "film": "AgScSe2", "fit": 1}, "method": "One abrupt interface between two stoichiometric slabs in vacuum, at 0 K, with the film strained to the substrate. Indices are on the axes of each space group's standard setting. Each crystal was relaxed beforehand in r²SCAN+rVV10 in VASP. The learned potential PET-MAD ranked its faces and endings, and with D3 chose the arrangement, and but for magnetic metals and some other magnets set the film's thinning and inner displacements and each slab's far face, which DFT holds as they are. r²SCAN+rVV10 in our DFT code (PAW, 480 eV, dipole correction) relaxed up to 6 Å on each side of the interface, and the same atoms of each slab alone, for up to three pairs of endings. The values are those of the pair with the highest work of separation less the cost of its two cuts, which is the potential's less what the bare slabs gain in DFT. Band edges are those of the unstrained bulk crystals in HSE06, plus any spin–orbit shift from r²SCAN in VASP, lined up by the atoms' potentials in each slab's middle, and followed to the interface along any field there.", "check_against_measurements": {"summary": "The valence offsets were compared with published measurements on 103 pairs, whatever face was measured, and the conduction offsets on 40, many of them derived from measured gaps. They were 0.91 and 0.93 eV off (root mean square). Half of the valence offsets were within 0.38 eV, but 19 missed by over 1 eV, and the worst by 3.9 eV. Sorted afterwards, those with a face that is said to be made neutral by a partly filled plane, or with a warning of a field, did no better than predicting no change, and those with a gap of over 6 eV were about 1.2 eV off. The work and the dipole are unchecked. About a fifth of the library was added after this comparison: most of its magnets, ordered alloys and semimetals, every crystal of over 24 atoms, and those with Pr, Nd or a noble gas.", "properties": {"valence offset": {"bar": "missed, with a mean error in a change of 0.92 eV, against a bar of 0.35 and 1.76 for predicting no change", "least_change_taken_as_resolved": "0.95 eV"}, "conduction offset": {"bar": "missed, with a mean error in a change of 0.70 eV, against a bar of 0.35 and 1.42 for predicting no change", "least_change_taken_as_resolved": "0.95 eV"}}}, "warnings": ["Nothing tests how far the two crystals would react in time, or whether this interface could be grown. Other faces, endings or oxygen contents can give very different values."], "caution": "Some of these results are doubtful; see the notes after them.", "substrate": {"formula": "Pd3P2S8", "space_group": "P-3m1", "lattice_lengths_A": [6.863, 6.863, 7.261], "face": "(0001)", "cells_in_the_ending": 1, "outer_planes_before_relaxing": "S, P at 1.9 Å, S₃ at 3.0 Å", "on_the_relaxed_bare_face": "each element's outermost atom lies at a depth of 0.0 Å for S, 1.9 Å for P and 4.3 Å for Pd", "hse06_gap_eV": 2.52, "r2scan_rvv10_gap_without_spin_orbit_coupling_eV": 1.69, "spin_orbit_coupling_included": true, "bare_ionisation_energy_eV": 7.01, "bare_electron_affinity_eV": 4.49}, "film": {"formula": "AgScSe2", "space_group": "P-3m1", "lattice_lengths_A": [3.885, 3.885, 6.591], "face": "(0001)", "cells_in_the_ending": 2, "outer_planes_before_relaxing": "Ag, Se₂ at 1.8 Å", "on_the_relaxed_bare_face": "each element's outermost atom lies at a depth of 0.0 Å for Ag, 1.3 Å for Se and 2.7 Å for Sc", "note": "The lattice lengths are the unstrained crystal's, and the bare levels the strained film's.", "hse06_gap_eV": 1.35, "r2scan_rvv10_gap_without_spin_orbit_coupling_eV": 0.91, "spin_orbit_coupling_included": true, "bare_ionisation_energy_eV": 4.28, "bare_electron_affinity_eV": 2.93}, "fit": "6 cells of AgScSe₂(0001) on 2 of Pd₃P₂S₈(0001), with [01-10] along [11-20], in 81.6 Å² and 174 atoms; the film is strained by +2.0% and +2.0% in the plane and −1.4% along its normal", "values": {"valence_offset_eV": 2.12, "conduction_offset_eV": 0.94, "work_of_separation_J_per_m2": 0.31, "shortest_distance_across_A": 2.59, "interface_dipole_eV": -0.61, "alignment": "staggered (type II), with the lower conduction edge in Pd₃P₂S₈ and the higher valence edge in AgScSe₂"}, "standard_errors": {"valence_offset_eV": 0.2, "conduction_offset_eV": 0.2, "interface_dipole_eV": 0.2}, "definitions": {"valence_offset_eV": "The film's valence edge less the substrate's.", "conduction_offset_eV": "The film's conduction edge less the substrate's.", "work_of_separation_J_per_m2": "The energy to part the interface into two relaxed slabs, with the film still strained.", "shortest_distance_across_A": "The shortest distance between an atom of the substrate and one of the film.", "interface_dipole_eV": "How far joining raises the film's levels against the substrate's, from where a common vacuum level puts them.", "standard_errors": "Rough allowances for tied endings, a field in a slab, charge in r²SCAN's bands or a semimetal's gap on the k-mesh. They aren't statistical, and leave out the method's own error."}, "search": ["the learned potential PET-MAD, with D3's dispersion, relaxed 32 placings, and has a work of separation of 0.50 J/m² for this one", "Pd₃P₂S₈ ends, before relaxing and in one cell of its face, in S, P at 1.9 Å, S₃ at 3.0 Å", "AgScSe₂(0001) is made neutral by a partly filled outer plane, and ends, before relaxing and in 2 cells of its face, in Ag, Se₂ at 1.8 Å"], "other_endings": [], "bonding": "shortest distance across 2.59 Å (Ag–S, the film's atom first); contacts within 1.17 times their covalent radii and 0.7 Å of both atoms' shortest: Ag–S 3.7 per nm² at 2.59–2.65 Å", "structure": {"cell_A": [[6.863, 0.0, 0.0], [0.0, 11.887, 0.0], [0.0, 0.0, 64.0]], "symbols": "S P S S S Pd Pd Pd S S S P S S P S S S Pd Pd Pd S S S P S S P S S S Pd Pd Pd S S S P S S P S S S Pd Pd Pd S S S P S S P S S S Pd Pd Pd S S S P S S P S S S Pd Pd Pd S S S P S Ag Se Se Sc Sc Se Se Ag Ag Se Se Sc Sc Se Se Ag Ag Se Se Sc Sc Se Se Ag Ag Se Se Sc Sc Se Se Ag Ag Se Se Sc Sc Se Se Ag Ag Se Se Sc Sc Se Se Ag Ag Se Se Sc Sc Se Se Ag Ag Se Se Sc Sc Se Se Ag Ag Se Se Sc Sc Se Se Ag Ag Se Se Sc Sc Se Se Ag Ag Se Se Sc Sc Se Se Ag Ag Se Se Sc Sc Se Se Ag", "substrate_atoms": 78, "positions_from_the_learned_potential_A": [[3.43, 1.98, 7.09], [3.43, 1.99, 8.99], [3.43, 3.82, 10.06], [1.84, 1.07, 10.06], [5.02, 1.07, 10.06], [5.15, 2.98, 11.42], [1.71, 2.98, 11.41], [6.86, 5.94, 11.41], [0.0, 2.13, 12.77], [1.58, 4.88, 12.77], [5.28, 4.88, 12.77], [-0.0, 3.96, 13.83], [3.43, 1.98, 14.35], [-0.0, 3.96, 15.73], [3.43, 1.98, 16.26], [3.43, 3.81, 17.31], [1.85, 1.07, 17.31], [5.02, 1.07, 17.31], [5.15, 2.97, 18.67], [1.72, 2.97, 18.67], [-0.0, 5.94, 18.67], [-0.0, 2.13, 20.03], [1.59, 4.88, 20.03], [5.28, 4.88, 20.03], [-0.0, 3.96, 21.09], [3.43, 1.98, 21.61], [-0.0, 3.96, 22.99], [3.43, 1.98, 23.52], [3.47, 3.8, 24.6], [1.84, 1.07, 24.58], [5.01, 1.06, 24.62], [5.15, 2.95, 25.97], [1.76, 2.95, 25.94], [0.02, 5.95, 25.96], [0.04, 2.08, 27.3], [1.66, 4.89, 27.29], [5.32, 4.87, 27.37], [0.1, 3.92, 28.27], [0.16, 3.83, 30.24], [6.86, 7.92, 7.09], [0.0, 7.93, 8.99], [0.0, 9.76, 10.06], [5.27, 7.01, 10.06], [1.59, 7.01, 10.06], [1.72, 8.92, 11.42], [5.14, 8.92, 11.41], [3.43, 0.0, 11.41], [3.43, 8.07, 12.77], [5.02, 10.82, 12.77], [1.84, 10.82, 12.77], [3.43, 9.91, 13.83], [-0.0, 7.92, 14.35], [3.43, 9.91, 15.73], [-0.0, 7.92, 16.26], [6.86, 9.76, 17.31], [5.28, 7.01, 17.31], [1.59, 7.01, 17.31], [1.72, 8.92, 18.67], [5.15, 8.92, 18.67], [3.43, 0.0, 18.67], [3.43, 8.07, 20.03], [5.02, 10.82, 20.03], [1.85, 10.82, 20.03], [3.43, 9.91, 21.09], [-0.0, 7.92, 21.61], [3.43, 9.91, 22.99], [-0.0, 7.92, 23.52], [6.83, 9.75, 24.59], [5.29, 6.99, 24.62], [1.58, 7.0, 24.58], [1.67, 8.9, 25.93], [5.13, 8.9, 25.96], [3.4, 0.01, 25.95], [3.39, 8.05, 27.3], [4.97, 10.81, 27.33], [1.77, 10.82, 27.27], [3.34, 9.89, 28.29], [3.34, 9.93, 30.23], [4.54, 3.76, 56.91], [6.84, 7.71, 55.62], [3.35, 5.73, 55.62], [4.57, 3.75, 54.04], [1.04, 5.73, 54.16], [5.67, 5.73, 52.56], [2.23, 3.75, 52.64], [4.53, 3.74, 50.86], [1.1, 5.73, 50.86], [6.82, 7.71, 49.12], [3.38, 5.73, 49.12], [4.53, 3.74, 47.61], [1.1, 5.73, 47.61], [5.67, 5.73, 46.09], [2.24, 3.74, 46.09], [4.53, 3.74, 44.36], [1.1, 5.73, 44.36], [6.82, 7.71, 42.63], [3.38, 5.73, 42.63], [4.53, 3.74, 41.11], [1.1, 5.73, 41.11], [5.67, 5.73, 39.59], [2.24, 3.74, 39.59], [4.53, 3.74, 37.86], [1.1, 5.73, 37.86], [6.82, 7.75, 36.17], [3.41, 5.77, 36.14], [4.59, 3.77, 34.63], [1.08, 5.75, 34.67], [5.68, 5.74, 33.19], [2.29, 3.77, 33.24], [1.09, 5.74, 31.65], [4.54, 7.72, 56.91], [6.84, 11.67, 55.62], [3.35, 9.7, 55.62], [4.57, 7.71, 54.04], [1.04, 9.69, 54.16], [5.67, 9.69, 52.56], [2.23, 7.71, 52.64], [4.53, 7.71, 50.86], [1.1, 9.69, 50.86], [6.82, 11.67, 49.12], [3.38, 9.69, 49.12], [4.53, 7.71, 47.61], [1.1, 9.69, 47.61], [5.67, 9.69, 46.09], [2.24, 7.71, 46.09], [4.53, 7.71, 44.36], [1.1, 9.69, 44.36], [6.82, 11.67, 42.63], [3.38, 9.69, 42.63], [4.53, 7.71, 41.11], [1.1, 9.69, 41.11], [5.67, 9.69, 39.59], [2.24, 7.71, 39.59], [4.53, 7.71, 37.86], [1.1, 9.69, 37.86], [6.82, 11.66, 36.17], [3.4, 9.7, 36.04], [4.6, 7.73, 34.54], [1.06, 9.72, 34.61], [5.74, 9.71, 33.05], [2.24, 7.67, 33.1], [1.19, 9.72, 31.58], [4.54, 11.68, 56.91], [6.84, 3.75, 55.62], [3.35, 1.77, 55.62], [4.57, 11.67, 54.04], [1.04, 1.77, 54.16], [5.67, 1.77, 52.56], [2.23, 11.67, 52.64], [4.53, 11.67, 50.86], [1.1, 1.76, 50.86], [6.82, 3.74, 49.12], [3.38, 1.76, 49.12], [4.53, 11.67, 47.61], [1.1, 1.76, 47.61], [5.67, 1.76, 46.09], [2.24, 11.67, 46.09], [4.53, 11.67, 44.36], [1.1, 1.76, 44.36], [6.82, 3.74, 42.63], [3.38, 1.76, 42.63], [4.53, 11.67, 41.11], [1.1, 1.76, 41.11], [5.67, 1.76, 39.59], [2.24, 11.67, 39.59], [4.53, 11.67, 37.86], [1.1, 1.76, 37.86], [6.83, 3.77, 36.22], [3.41, 1.76, 36.15], [4.59, 11.7, 34.55], [1.08, 1.79, 34.68], [5.68, 1.8, 33.18], [2.23, 11.77, 33.13], [1.06, 1.87, 31.67]], "relaxed_positions_A": [[3.43, 1.98, 7.09], [3.43, 1.99, 8.99], [3.43, 3.82, 10.06], [1.84, 1.07, 10.06], [5.02, 1.07, 10.06], [5.15, 2.98, 11.42], [1.71, 2.98, 11.41], [6.86, 5.94, 11.41], [0.0, 2.13, 12.77], [1.58, 4.88, 12.77], [5.28, 4.88, 12.77], [0.0, 3.96, 13.83], [3.43, 1.98, 14.35], [0.0, 3.96, 15.73], [3.43, 1.98, 16.26], [3.43, 3.81, 17.31], [1.85, 1.07, 17.31], [5.02, 1.07, 17.31], [5.15, 2.97, 18.67], [1.72, 2.97, 18.67], [0.0, 5.94, 18.67], [0.0, 2.13, 20.03], [1.59, 4.88, 20.03], [5.28, 4.88, 20.03], [0.0, 3.96, 21.09], [3.43, 1.98, 21.61], [0.0, 3.96, 22.99], [3.43, 1.98, 23.52], [3.45, 3.81, 24.58], [1.84, 1.06, 24.57], [5.01, 1.06, 24.59], [5.16, 2.96, 25.95], [1.74, 2.96, 25.93], [0.02, 5.94, 25.95], [0.02, 2.1, 27.3], [1.63, 4.88, 27.31], [5.32, 4.87, 27.34], [0.06, 3.93, 28.34], [0.11, 3.85, 30.27], [6.86, 7.92, 7.09], [0.0, 7.93, 8.99], [0.0, 9.76, 10.06], [5.27, 7.01, 10.06], [1.59, 7.01, 10.06], [1.72, 8.92, 11.42], [5.14, 8.92, 11.41], [3.43, 0.0, 11.41], [3.43, 8.07, 12.77], [5.02, 10.82, 12.77], [1.84, 10.82, 12.77], [3.43, 9.91, 13.83], [0.0, 7.92, 14.35], [3.43, 9.91, 15.73], [0.0, 7.92, 16.26], [6.86, 9.76, 17.31], [5.28, 7.01, 17.31], [1.59, 7.01, 17.31], [1.72, 8.92, 18.67], [5.15, 8.92, 18.67], [3.43, 0.0, 18.67], [3.43, 8.07, 20.03], [5.02, 10.82, 20.03], [1.85, 10.82, 20.03], [3.43, 9.91, 21.09], [0.0, 7.92, 21.61], [3.43, 9.91, 22.99], [0.0, 7.92, 23.52], [6.84, 9.76, 24.58], [5.29, 6.99, 24.6], [1.59, 7.0, 24.57], [1.7, 8.91, 25.93], [5.13, 8.91, 25.95], [3.41, -0.01, 25.94], [3.4, 8.06, 27.3], [4.98, 10.81, 27.33], [1.8, 10.82, 27.29], [3.37, 9.9, 28.36], [3.36, 9.91, 30.28], [4.56, 3.8, 56.89], [6.86, 7.75, 55.6], [3.37, 5.77, 55.61], [4.59, 3.78, 54.02], [1.06, 5.77, 54.15], [5.69, 5.77, 52.55], [2.25, 3.78, 52.63], [4.55, 3.78, 50.84], [1.11, 5.76, 50.84], [6.83, 7.74, 49.11], [3.4, 5.76, 49.11], [4.55, 3.78, 47.6], [1.11, 5.76, 47.6], [5.69, 5.76, 46.08], [2.26, 3.78, 46.08], [4.55, 3.78, 44.35], [1.11, 5.76, 44.35], [6.83, 7.74, 42.61], [3.4, 5.76, 42.61], [4.55, 3.78, 41.1], [1.11, 5.76, 41.1], [5.69, 5.76, 39.58], [2.26, 3.78, 39.58], [4.55, 3.78, 37.85], [1.11, 5.76, 37.85], [6.82, 7.77, 36.16], [3.41, 5.79, 36.13], [4.58, 3.79, 34.61], [1.08, 5.76, 34.69], [5.68, 5.76, 33.17], [2.29, 3.79, 33.19], [1.09, 5.78, 31.69], [4.56, 7.76, 56.89], [6.86, 11.71, 55.6], [3.37, 9.73, 55.61], [4.59, 7.75, 54.02], [1.06, 9.73, 54.15], [5.69, 9.73, 52.55], [2.25, 7.75, 52.63], [4.55, 7.74, 50.84], [1.11, 9.73, 50.84], [6.83, 11.71, 49.11], [3.4, 9.73, 49.11], [4.55, 7.74, 47.6], [1.11, 9.73, 47.6], [5.69, 9.73, 46.08], [2.26, 7.74, 46.08], [4.55, 7.74, 44.35], [1.11, 9.73, 44.35], [6.83, 11.71, 42.61], [3.4, 9.73, 42.61], [4.55, 7.74, 41.1], [1.11, 9.73, 41.1], [5.69, 9.73, 39.58], [2.26, 7.74, 39.58], [4.55, 7.74, 37.85], [1.11, 9.73, 37.85], [6.82, 11.69, 36.17], [3.41, 9.73, 36.05], [4.59, 7.75, 34.54], [1.07, 9.73, 34.65], [5.72, 9.73, 33.06], [2.26, 7.71, 33.1], [1.15, 9.74, 31.65], [4.56, 11.72, 56.89], [6.86, 3.79, 55.6], [3.37, 1.81, 55.61], [4.59, 11.71, 54.02], [1.06, 1.81, 54.15], [5.69, 1.8, 52.55], [2.25, 11.71, 52.63], [4.55, 11.71, 50.84], [1.11, 1.8, 50.84], [6.83, 3.78, 49.11], [3.4, 1.8, 49.11], [4.55, 11.71, 47.6], [1.11, 1.8, 47.6], [5.69, 1.8, 46.08], [2.26, 11.71, 46.08], [4.55, 11.71, 44.35], [1.11, 1.8, 44.35], [6.83, 3.78, 42.61], [3.4, 1.8, 42.61], [4.55, 11.71, 41.1], [1.11, 1.8, 41.1], [5.69, 1.8, 39.58], [2.26, 11.71, 39.58], [4.55, 11.71, 37.85], [1.11, 1.8, 37.85], [6.83, 3.79, 36.21], [3.42, 1.78, 36.13], [4.59, 11.71, 34.54], [1.08, 1.81, 34.7], [5.68, 1.81, 33.16], [2.25, 11.77, 33.11], [1.08, 1.84, 31.71]], "largest_force_eV_per_A": 0.009}, "notes_on_the_results": {"warnings": ["AgScSe₂'s bare levels, and so the dipole, are those of its partly filled plane, and may be far from a real surface's. So may the line-up, where the crystals hardly bond.", "In r²SCAN's narrower gaps the two crystals' bands overlap, so charge that passes between them may make the offsets too small."]}, "run_times": ["structure search with the learned potential PET-MAD and D3 (174 atoms): 457 s on 16 vCPUs (AMD EPYC).", "r²SCAN+rVV10 potentials and edges of a bulk crystal in our DFT code, 2 runs (4 to 13 atoms): 3 to 12 s each on 16 vCPUs (AMD EPYC, Intel Xeon).", "HSE06 band edges of a bulk crystal in our DFT code, 2 runs (4 to 13 atoms): 12 to 14 s each on 16 vCPUs (AMD EPYC).", "r²SCAN+rVV10 relaxation of a slab in our DFT code, 3 runs (78 to 174 atoms): 72 to 810 s each on 16 vCPUs (AMD EPYC, Intel Xeon).", "r²SCAN+rVV10 single point of a slab in our DFT code, 3 runs (78 to 174 atoms): 62 to 468 s each on 16 vCPUs (Intel Xeon)."]}